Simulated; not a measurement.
{"material": "Fm-3m Li₃Sb(100) on Fm-3m MgO(100)", "family": "junctions of semiconductors and insulators", "design": {"substrate": "MgO", "film": "Li3Sb", "fit": 1}, "method": "One abrupt interface between two stoichiometric slabs in vacuum, at 0 K, with the film strained to the substrate. Indices are on the axes of each space group's standard setting. Each crystal was relaxed beforehand in r²SCAN+rVV10 in VASP. The learned potential PET-MAD ranked its faces and endings, and with D3 chose the arrangement, and but for magnetic metals and some other magnets set the film's thinning and inner displacements and each slab's far face, which DFT holds as they are. r²SCAN+rVV10 in our DFT code (PAW, 480 eV, dipole correction) relaxed up to 6 Å on each side of the interface, and the same atoms of each slab alone, for up to three pairs of endings. The values are those of the pair with the highest work of separation less the cost of its two cuts, which is the potential's less what the bare slabs gain in DFT. Band edges are those of the unstrained bulk crystals in HSE06, plus any spin–orbit shift from r²SCAN in VASP, lined up by the atoms' potentials in each slab's middle, and followed to the interface along any field there.", "check_against_measurements": {"summary": "The valence offsets were compared with published measurements on 103 pairs, whatever face was measured, and the conduction offsets on 40, many of them derived from measured gaps. They were 0.91 and 0.93 eV off (root mean square). Half of the valence offsets were within 0.38 eV, but 19 missed by over 1 eV, and the worst by 3.9 eV. Sorted afterwards, those with a face that is said to be made neutral by a partly filled plane, or with a warning of a field, did no better than predicting no change, and those with a gap of over 6 eV were about 1.2 eV off. The work and the dipole are unchecked. About a fifth of the library was added after this comparison: most of its magnets, ordered alloys and semimetals, every crystal of over 24 atoms, and those with Pr, Nd or a noble gas.", "properties": {"valence offset": {"bar": "missed, with a mean error in a change of 0.92 eV, against a bar of 0.35 and 1.76 for predicting no change", "least_change_taken_as_resolved": "0.95 eV"}, "conduction offset": {"bar": "missed, with a mean error in a change of 0.70 eV, against a bar of 0.35 and 1.42 for predicting no change", "least_change_taken_as_resolved": "0.95 eV"}}}, "known_limit": "Our DFT code often warns that a k-mesh, which is shifted off Γ, lacks the crystal's symmetry. For 107 bulk crystals with that warning, the HSE06 gaps were within 0.1 eV of VASP's. Its effect on the slabs is untested.", "warnings": ["Nothing tests how far the two crystals would react in time, or whether this interface could be grown. Other faces, endings or oxygen contents can give very different values."], "caution": "Some of these results are doubtful; see the notes after them.", "substrate": {"formula": "MgO", "space_group": "Fm-3m", "lattice_lengths_A": [4.185, 4.185, 4.185], "face": "(100)", "cells_in_the_ending": 1, "outer_planes_before_relaxing": "MgO, MgO at 2.1 Å", "on_the_relaxed_bare_face": "each element's outermost atom lies at a depth of 0.0 Å for O and 0.0 Å for Mg", "hse06_gap_eV": 6.69, "r2scan_rvv10_gap_without_spin_orbit_coupling_eV": 5.78, "spin_orbit_coupling_included": false, "bare_ionisation_energy_eV": 6.3, "bare_electron_affinity_eV": -0.39}, "film": {"formula": "Li3Sb", "space_group": "Fm-3m", "lattice_lengths_A": [6.526, 6.526, 6.526], "face": "(100)", "cells_in_the_ending": 1, "outer_planes_before_relaxing": "Li, LiSb at 1.6 Å (the cut goes through a plane of Li₂, and leaves it partly filled, with Li)", "on_the_relaxed_bare_face": "each element's outermost atom lies at a depth of 0.0 Å for Li and 1.2 Å for Sb", "note": "The lattice lengths are the unstrained crystal's, and the bare levels the strained film's.", "hse06_gap_eV": 1.03, "r2scan_rvv10_gap_without_spin_orbit_coupling_eV": 1.08, "spin_orbit_coupling_included": true, "bare_ionisation_energy_eV": 2.62, "bare_electron_affinity_eV": 1.59}, "fit": "2 cells of Li₃Sb(100) on 5 of MgO(100), with [010] along [01-3], in 43.8 Å² and 146 atoms; the film is strained by +1.4% and +1.4% in the plane and −1.3% along its normal", "values": {"valence_offset_eV": 4.34, "conduction_offset_eV": -1.32, "work_of_separation_J_per_m2": 0.78, "shortest_distance_across_A": 1.93, "interface_dipole_eV": 0.66, "alignment": "straddling (type I), with the lower conduction edge in Li₃Sb and the higher valence edge in Li₃Sb"}, "standard_errors": {}, "definitions": {"valence_offset_eV": "The film's valence edge less the substrate's.", "conduction_offset_eV": "The film's conduction edge less the substrate's.", "work_of_separation_J_per_m2": "The energy to part the interface into two relaxed slabs, with the film still strained.", "shortest_distance_across_A": "The shortest distance between an atom of the substrate and one of the film.", "interface_dipole_eV": "How far joining raises the film's levels against the substrate's, from where a common vacuum level puts them."}, "search": ["the learned potential PET-MAD, with D3's dispersion, relaxed 32 placings, and has a work of separation of 0.85 J/m² for this one", "MgO ends, before relaxing and in one cell of its face, in MgO, MgO at 2.1 Å", "Li₃Sb ends, before relaxing and in one cell of its face, in Li, LiSb at 1.6 Å (the cut goes through a plane of Li₂, and leaves it partly filled, with Li)"], "other_endings": [], "bonding": "shortest distance across 1.93 Å (Li–O, the film's atom first); contacts within 1.17 times their covalent radii and 0.7 Å of both atoms' shortest: Li–O 6.9 per nm² at 1.93–2.01 Å, Sb–Mg 2.3 per nm² at 3.22 Å", "structure": {"cell_A": [[2.959, 5.918, 0.0], [-5.918, 2.959, 0.0], [0.0, 0.0, 53.76]], "symbols": "Mg O Mg O Mg O Mg O Mg O Mg O Mg O Mg O Mg O Mg O Mg O Mg O Mg O Mg O Mg O Mg O Mg O Mg O Mg O Mg O Mg O Mg O Mg O Mg O Mg O Mg O Mg O Mg O Mg O Mg O Mg O Mg O Mg O Mg O Mg O Mg O Mg O Mg O Mg O Mg O Mg O Mg O Mg O Mg O Mg O Li Li Sb Li Li Li Sb Li Li Li Sb Li Li Li Sb Li Li Li Sb Li Li Li Sb Li Li Li Sb Li Li Li Sb Li Li Li Sb Li Li Li Sb Li Li Li Sb Li Li Li Sb Li Li Li Sb Li Li Li Sb Li", "substrate_atoms": 90, "positions_from_the_learned_potential_A": [[-2.96, 2.96, 6.6], [-1.48, 4.44, 6.59], [-1.48, 4.44, 8.69], [-2.96, 2.96, 8.71], [-0.0, 5.92, 10.79], [-1.48, 4.44, 10.8], [-1.48, 4.44, 12.89], [-2.96, 5.92, 12.89], [-2.96, 2.96, 14.98], [-1.48, 4.44, 14.98], [-1.48, 4.44, 17.07], [-0.0, 2.96, 17.07], [-2.95, 2.96, 19.16], [-1.48, 4.44, 19.16], [-1.47, 4.44, 21.27], [-2.95, 2.95, 21.25], [-2.97, 2.98, 23.35], [-1.48, 4.44, 23.45], [-2.96, 5.92, 6.6], [-1.48, 7.4, 6.59], [-1.48, 7.4, 8.69], [-2.96, 5.92, 8.71], [-2.96, 2.96, 10.79], [-1.48, 7.4, 10.8], [-1.48, 7.4, 12.89], [-2.96, 8.88, 12.89], [-2.96, 5.92, 14.98], [-1.48, 7.4, 14.98], [-1.48, 7.4, 17.07], [-0.0, 5.92, 17.07], [-2.95, 5.92, 19.16], [-1.47, 7.4, 19.16], [-1.47, 7.4, 21.27], [-2.93, 5.93, 21.25], [-2.98, 5.88, 23.3], [-1.5, 7.42, 23.5], [2.96, 5.92, 6.6], [-4.44, 4.44, 6.59], [-4.44, 4.44, 8.69], [2.96, 5.92, 8.71], [-2.96, 5.92, 10.79], [-4.44, 4.44, 10.8], [-4.44, 4.44, 12.89], [0.0, 2.96, 12.89], [0.0, 0.0, 14.98], [-4.44, 4.44, 14.98], [-4.44, 4.44, 17.07], [-2.96, 2.96, 17.07], [-2.96, 8.87, 19.16], [-4.44, 4.44, 19.16], [-4.44, 4.43, 21.2], [-2.97, 8.85, 21.25], [0.01, 0.06, 23.38], [-4.44, 4.44, 23.17], [-0.0, 2.96, 6.6], [1.48, 4.44, 6.59], [1.48, 4.44, 8.69], [-0.0, 2.96, 8.71], [2.96, 5.92, 10.79], [1.48, 4.44, 10.8], [1.48, 4.44, 12.89], [0.0, 5.92, 12.89], [0.0, 2.96, 14.98], [1.48, 4.44, 14.98], [1.48, 4.44, 17.07], [-2.96, 5.92, 17.07], [-0.0, 2.96, 19.16], [1.48, 4.44, 19.16], [1.48, 4.45, 21.27], [-0.0, 2.98, 21.24], [0.01, 2.9, 23.33], [1.51, 4.39, 23.45], [-0.0, 5.92, 6.6], [-1.48, 1.48, 6.59], [-1.48, 1.48, 8.69], [-0.0, 5.92, 8.71], [-0.0, 2.96, 10.79], [-1.48, 1.48, 10.8], [-1.48, 1.48, 12.89], [-2.96, 2.96, 12.89], [0.0, 5.92, 14.98], [-1.48, 1.48, 14.98], [-1.48, 1.48, 17.07], [2.96, 5.92, 17.07], [0.0, 5.92, 19.17], [-1.48, 1.47, 19.16], [-1.49, 1.47, 21.26], [-0.01, 5.91, 21.3], [0.05, 5.94, 23.52], [-1.47, 1.5, 23.32], [1.04, 3.51, 47.17], [-1.17, 2.75, 45.5], [-4.13, 4.26, 45.81], [-0.43, 0.54, 44.18], [1.04, 3.51, 44.14], [-4.14, 4.24, 42.58], [-1.18, 2.77, 42.55], [1.04, 3.51, 40.99], [-0.44, 0.55, 40.99], [-1.18, 2.77, 39.38], [-4.14, 4.25, 39.38], [-0.44, 0.55, 37.77], [1.04, 3.51, 37.77], [-4.14, 4.25, 36.16], [-1.18, 2.77, 36.16], [1.04, 3.51, 34.55], [-0.44, 0.55, 34.55], [-1.18, 2.77, 32.94], [-4.14, 4.25, 32.94], [-0.44, 0.55, 31.33], [1.04, 3.51, 31.33], [-4.19, 4.36, 29.72], [-1.16, 2.72, 29.72], [1.08, 3.58, 28.14], [-1.07, 2.26, 26.83], [-1.67, 4.61, 25.39], [-4.19, 4.35, 26.41], [1.55, 4.07, 25.42], [-3.4, 2.04, 47.17], [-2.65, 7.19, 45.5], [0.31, 5.74, 45.81], [-1.91, 4.98, 44.18], [-3.4, 2.03, 44.14], [0.3, 5.72, 42.58], [-2.66, 7.2, 42.55], [-3.4, 2.03, 40.99], [-1.92, 4.99, 40.99], [-2.66, 7.2, 39.38], [0.3, 5.73, 39.38], [-1.92, 4.99, 37.77], [-3.4, 2.03, 37.77], [0.3, 5.73, 36.16], [-2.66, 7.2, 36.16], [-3.4, 2.03, 34.55], [-1.92, 4.99, 34.55], [-2.66, 7.2, 32.94], [0.3, 5.73, 32.94], [-1.92, 4.99, 31.33], [-3.4, 2.03, 31.33], [0.31, 5.83, 29.71], [-2.66, 7.17, 29.85], [-3.5, 2.12, 28.2], [-1.98, 5.06, 28.13], [-0.29, 0.22, 28.06], [0.26, 5.88, 26.68], [-1.35, 7.64, 25.51]], "relaxed_positions_A": [[-2.96, 2.96, 6.6], [-1.48, 4.44, 6.59], [-1.48, 4.44, 8.69], [-2.96, 2.96, 8.71], [-0.0, 5.92, 10.79], [-1.48, 4.44, 10.8], [-1.48, 4.44, 12.89], [-2.96, 5.92, 12.89], [-2.96, 2.96, 14.98], [-1.48, 4.44, 14.98], [-1.48, 4.44, 17.07], [0.0, 2.96, 17.07], [-2.95, 2.96, 19.17], [-1.48, 4.44, 19.17], [-1.47, 4.44, 21.28], [-2.96, 2.95, 21.26], [-2.98, 2.99, 23.36], [-1.48, 4.44, 23.47], [-2.96, 5.92, 6.6], [-1.48, 7.4, 6.59], [-1.48, 7.4, 8.69], [-2.96, 5.92, 8.71], [-2.96, 2.96, 10.79], [-1.48, 7.4, 10.8], [-1.48, 7.4, 12.89], [-2.96, 8.88, 12.89], [-2.96, 5.92, 14.98], [-1.48, 7.4, 14.98], [-1.48, 7.4, 17.07], [0.0, 5.92, 17.07], [-2.95, 5.92, 19.17], [-1.47, 7.4, 19.17], [-1.47, 7.4, 21.29], [-2.94, 5.93, 21.26], [-2.99, 5.88, 23.31], [-1.5, 7.41, 23.53], [2.96, 5.92, 6.6], [-4.44, 4.44, 6.59], [-4.44, 4.44, 8.69], [2.96, 5.92, 8.71], [-2.96, 5.92, 10.79], [-4.44, 4.44, 10.8], [-4.44, 4.44, 12.89], [0.0, 2.96, 12.89], [0.0, 0.0, 14.98], [-4.44, 4.44, 14.98], [-4.44, 4.44, 17.07], [-2.96, 2.96, 17.07], [-2.96, 8.87, 19.17], [-4.44, 4.44, 19.16], [-4.45, 4.43, 21.22], [-2.97, 8.85, 21.27], [0.01, 0.07, 23.4], [-4.44, 4.44, 23.19], [-0.0, 2.96, 6.6], [1.48, 4.44, 6.59], [1.48, 4.44, 8.69], [-0.0, 2.96, 8.71], [2.96, 5.92, 10.79], [1.48, 4.44, 10.8], [1.48, 4.44, 12.89], [0.0, 5.92, 12.89], [0.0, 2.96, 14.98], [1.48, 4.44, 14.98], [1.48, 4.44, 17.07], [-2.96, 5.92, 17.07], [-0.0, 2.97, 19.17], [1.48, 4.44, 19.17], [1.48, 4.45, 21.28], [-0.01, 2.98, 21.25], [0.0, 2.9, 23.32], [1.5, 4.4, 23.48], [-0.0, 5.92, 6.6], [-1.48, 1.48, 6.59], [-1.48, 1.48, 8.69], [-0.0, 5.92, 8.71], [-0.0, 2.96, 10.79], [-1.48, 1.48, 10.8], [-1.48, 1.48, 12.89], [-2.96, 2.96, 12.89], [0.0, 5.92, 14.98], [-1.48, 1.48, 14.98], [-1.48, 1.48, 17.07], [2.96, 5.92, 17.07], [-0.0, 5.92, 19.18], [-1.48, 1.48, 19.17], [-1.49, 1.47, 21.28], [-0.01, 5.92, 21.32], [0.06, 5.94, 23.52], [-1.48, 1.51, 23.34], [1.03, 3.52, 47.35], [-1.18, 2.75, 45.68], [-4.14, 4.26, 45.99], [-0.44, 0.55, 44.36], [1.04, 3.51, 44.31], [-4.14, 4.25, 42.76], [-1.18, 2.77, 42.73], [1.03, 3.51, 41.17], [-0.44, 0.55, 41.17], [-1.18, 2.77, 39.56], [-4.14, 4.25, 39.56], [-0.44, 0.55, 37.94], [1.03, 3.51, 37.94], [-4.14, 4.25, 36.33], [-1.18, 2.77, 36.33], [1.03, 3.51, 34.72], [-0.44, 0.55, 34.72], [-1.18, 2.77, 33.11], [-4.14, 4.25, 33.11], [-0.44, 0.55, 31.5], [1.03, 3.51, 31.5], [-4.19, 4.32, 29.93], [-1.16, 2.73, 29.82], [1.1, 3.55, 28.25], [-1.07, 2.27, 26.88], [-1.67, 4.61, 25.38], [-4.16, 4.33, 26.46], [1.53, 4.03, 25.42], [-3.41, 2.04, 47.35], [-2.66, 7.19, 45.68], [0.3, 5.74, 45.99], [-1.92, 4.99, 44.36], [-3.4, 2.03, 44.31], [0.3, 5.73, 42.76], [-2.66, 7.21, 42.73], [-3.4, 2.03, 41.17], [-1.92, 4.99, 41.17], [-2.66, 7.21, 39.56], [0.3, 5.73, 39.56], [-1.92, 4.99, 37.94], [-3.4, 2.03, 37.94], [0.3, 5.73, 36.33], [-2.66, 7.21, 36.33], [-3.4, 2.03, 34.72], [-1.92, 4.99, 34.72], [-2.66, 7.21, 33.11], [0.3, 5.73, 33.11], [-1.92, 4.99, 31.5], [-3.4, 2.03, 31.5], [0.3, 5.79, 29.86], [-2.66, 7.19, 29.97], [-3.49, 2.09, 28.3], [-1.99, 5.07, 28.23], [-0.31, 0.25, 28.19], [0.27, 5.84, 26.74], [-1.32, 7.64, 25.52]], "largest_force_eV_per_A": 0.03}, "notes_on_the_results": {"warnings": ["Li₃Sb's bare levels, and so the dipole, are those of its partly filled plane, and may be far from a real surface's. So may the line-up, where the crystals hardly bond.", "The joined cell has rearranged, moving an atom of Li in Li₃Sb by 2.5 Å, and another search could end elsewhere.", "Alone, the slab of Li₃Sb has rearranged, moving an atom of Li by 2.8 Å, much as in the joined cell. Its bare levels are that slab's, and the work is measured against it."]}, "run_times": ["structure search with the learned potential PET-MAD and D3 (146 atoms): 220 s on 16 vCPUs (AMD EPYC).", "r²SCAN+rVV10 potentials and edges of a bulk crystal in our DFT code, 2 runs (2 to 4 atoms): 6 s each on 16 vCPUs (AMD EPYC, Intel Xeon).", "HSE06 band edges of a bulk crystal in our DFT code, 2 runs (2 to 4 atoms): 4 to 6 s each on 16 vCPUs (AMD EPYC).", "r²SCAN+rVV10 relaxation of a slab in our DFT code, 3 runs (56 to 146 atoms): 63 to 629 s each on 16 vCPUs (AMD EPYC, Intel Xeon).", "r²SCAN+rVV10 single point of a slab in our DFT code, 3 runs (56 to 146 atoms): 24 to 186 s each on 16 vCPUs (AMD EPYC, Intel Xeon)."]}